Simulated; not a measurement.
{"material": "Pca2₁ ZrO₂(100) on P2₁/c La₂SiO₅(100)", "family": "junctions of semiconductors and insulators", "design": {"substrate": "La2SiO5", "film": "ZrO2 Pca2_1", "fit": 1}, "method": "One abrupt interface between two stoichiometric slabs in vacuum, at 0 K, with the film strained to the substrate. Indices are on the axes of each space group's standard setting. Each crystal was relaxed beforehand in r²SCAN+rVV10 in VASP. The learned potential PET-MAD ranked its faces and endings, and with D3 chose the arrangement, and but for magnetic metals and some other magnets set the film's thinning and inner displacements and each slab's far face, which DFT holds as they are. r²SCAN+rVV10 in our DFT code (PAW, 480 eV, dipole correction) relaxed up to 6 Å on each side of the interface, and the same atoms of each slab alone, for up to three pairs of endings. The values are those of the pair with the highest work of separation less the cost of its two cuts, which is the potential's less what the bare slabs gain in DFT. Band edges are those of the unstrained bulk crystals in HSE06, plus any spin–orbit shift from r²SCAN in VASP, lined up by the atoms' potentials in each slab's middle, and followed to the interface along any field there.", "check_against_measurements": {"summary": "The valence offsets were compared with published measurements on 103 pairs, whatever face was measured, and the conduction offsets on 40, many of them derived from measured gaps. They were 0.91 and 0.93 eV off (root mean square). Half of the valence offsets were within 0.38 eV, but 19 missed by over 1 eV, and the worst by 3.9 eV. Sorted afterwards, those with a face that is said to be made neutral by a partly filled plane, or with a warning of a field, did no better than predicting no change, and those with a gap of over 6 eV were about 1.2 eV off. The work and the dipole are unchecked. About a fifth of the library was added after this comparison: most of its magnets, ordered alloys and semimetals, every crystal of over 24 atoms, and those with Pr, Nd or a noble gas.", "properties": {"valence offset": {"bar": "missed, with a mean error in a change of 0.92 eV, against a bar of 0.35 and 1.76 for predicting no change", "least_change_taken_as_resolved": "0.95 eV"}, "conduction offset": {"bar": "missed, with a mean error in a change of 0.70 eV, against a bar of 0.35 and 1.42 for predicting no change", "least_change_taken_as_resolved": "0.95 eV"}}}, "warnings": ["Only those faces of La₂SiO₅ that have small cells were tried, so it may have one of lower energy.", "Nothing tests how far the two crystals would react in time, or whether this interface could be grown. Other faces, endings or oxygen contents can give very different values."], "caution": "Some of these results are doubtful; see the notes after them.", "substrate": {"formula": "La2SiO5", "space_group": "P2_1/c", "lattice_lengths_A": [9.279, 7.502, 7.012], "face": "(100)", "cells_in_the_ending": 1, "outer_planes_before_relaxing": "La₂O₂, O₂ at 0.4 Å, Si₂O₂ at 1.0 Å, O₄ at 2.6 Å", "on_the_relaxed_bare_face": "each element's outermost atom lies at a depth of 0.0 Å for O, 0.1 Å for La and 0.6 Å for Si", "hse06_gap_eV": 6.24, "r2scan_rvv10_gap_without_spin_orbit_coupling_eV": 5.07, "spin_orbit_coupling_included": true, "bare_ionisation_energy_eV": 6.05, "bare_electron_affinity_eV": -0.2}, "film": {"formula": "ZrO2", "space_group": "Pca2_1", "lattice_lengths_A": [5.272, 5.064, 5.085], "face": "(100)", "cells_in_the_ending": 1, "outer_planes_before_relaxing": "O, O at 0.5 Å, Zr at 1.1 Å, Zr at 1.4 Å (the cut goes through a plane of O₂, and leaves it partly filled, with O)", "on_the_relaxed_bare_face": "each element's outermost atom lies at a depth of 0.0 Å for O and 0.8 Å for Zr", "note": "The lattice lengths are the unstrained crystal's, and the bare levels the strained film's.", "hse06_gap_eV": 5.5, "r2scan_rvv10_gap_without_spin_orbit_coupling_eV": 4.39, "spin_orbit_coupling_included": true, "bare_ionisation_energy_eV": 8.3, "bare_electron_affinity_eV": 2.8}, "fit": "2 cells of ZrO₂(100) on 1 of La₂SiO₅(100), with [01-1] along [001], in 52.6 Å² and 180 atoms; the film is strained by +4.5% and −2.3% in the plane and −0.5% along its normal", "values": {"valence_offset_eV": -0.68, "conduction_offset_eV": -1.42, "work_of_separation_J_per_m2": 1.51, "shortest_distance_across_A": 2.05, "interface_dipole_eV": 1.58, "alignment": "staggered (type II), with the lower conduction edge in ZrO₂ and the higher valence edge in La₂SiO₅"}, "standard_errors": {}, "definitions": {"valence_offset_eV": "The film's valence edge less the substrate's.", "conduction_offset_eV": "The film's conduction edge less the substrate's.", "work_of_separation_J_per_m2": "The energy to part the interface into two relaxed slabs, with the film still strained.", "shortest_distance_across_A": "The shortest distance between an atom of the substrate and one of the film.", "interface_dipole_eV": "How far joining raises the film's levels against the substrate's, from where a common vacuum level puts them."}, "search": ["the learned potential PET-MAD, with D3's dispersion, relaxed 32 placings, and has a work of separation of 1.57 J/m² for this one", "La₂SiO₅ ends, before relaxing and in one cell of its face, in La₂O₂, O₂ at 0.4 Å, Si₂O₂ at 1.0 Å, O₄ at 2.6 Å", "ZrO₂ ends, before relaxing and in one cell of its face, in O, O at 0.5 Å, Zr at 1.1 Å, Zr at 1.4 Å (the cut goes through a plane of O₂, and leaves it partly filled, with O)"], "other_endings": [], "bonding": "shortest distance across 2.05 Å (Zr–O, the film's atom first); contacts within 1.17 times their covalent radii and 0.7 Å of both atoms' shortest: Zr–O 3.8 per nm² at 2.05–2.08 Å, O–La 7.6 per nm² at 2.39–3.07 Å", "structure": {"cell_A": [[7.012, 0.0, 0.0], [0.0, 7.502, 0.0], [0.0, 0.0, 57.6]], "symbols": "O O La La O O Si Si O O O O O O La La La La O O O O O O Si Si O O La La O O O O La La O O Si Si O O O O O O La La La La O O O O O O Si Si O O La La O O O O La La O O Si Si O O O O O O La La La La O O O O O O Si Si O O La La O O O O Zr Zr O O O O Zr Zr O O O O Zr Zr O O O O Zr Zr O O O O Zr Zr O O O O Zr Zr O O O O Zr Zr O O O O Zr Zr O O O O Zr Zr O O O O Zr Zr O O O O Zr Zr O O O O Zr Zr O O O O Zr Zr O O O O Zr Zr O O", "substrate_atoms": 96, "positions_from_the_learned_potential_A": [[3.19, 2.06, 6.77], [6.69, 1.68, 6.78], [3.08, 4.42, 6.75], [6.58, 6.83, 6.74], [5.38, 4.18, 6.73], [1.88, 7.06, 6.73], [3.0, 0.57, 7.36], [6.5, 3.17, 7.36], [0.81, 4.18, 7.39], [4.32, 7.07, 7.39], [2.75, 0.82, 9.0], [6.26, 2.93, 9.01], [3.13, 4.63, 9.0], [6.64, 6.61, 9.0], [0.79, 4.69, 9.88], [4.3, 6.56, 9.88], [4.02, 2.74, 10.13], [0.52, 1.01, 10.12], [1.76, 2.82, 11.01], [5.26, 0.93, 11.01], [2.02, 6.49, 11.08], [5.53, 4.76, 11.08], [4.12, 3.22, 12.59], [0.61, 0.53, 12.59], [1.83, 6.92, 12.64], [5.33, 4.34, 12.64], [6.6, 3.47, 13.22], [3.09, 0.28, 13.22], [1.92, 2.6, 13.44], [5.43, 1.15, 13.44], [1.59, 5.65, 13.6], [5.09, 5.61, 13.6], [0.29, 1.86, 15.23], [3.79, 1.89, 15.23], [6.96, 4.91, 15.39], [3.46, 6.35, 15.39], [2.29, 4.03, 15.6], [5.79, 7.22, 15.6], [0.05, 0.58, 16.18], [3.55, 3.17, 16.18], [4.77, 4.28, 16.23], [1.26, 6.97, 16.23], [6.86, 0.99, 17.76], [3.36, 2.76, 17.76], [0.12, 4.7, 17.81], [3.62, 6.55, 17.81], [4.86, 4.69, 18.71], [1.36, 6.57, 18.71], [1.06, 2.82, 18.91], [4.57, 0.94, 18.91], [5.81, 2.8, 19.8], [2.3, 0.95, 19.8], [6.07, 6.51, 19.86], [2.57, 4.74, 19.86], [1.16, 3.22, 21.38], [4.66, 0.53, 21.38], [5.88, 6.92, 21.44], [2.37, 4.34, 21.44], [3.64, 3.47, 22.01], [0.13, 0.28, 22.01], [5.97, 2.6, 22.23], [2.47, 1.15, 22.23], [5.64, 5.65, 22.39], [2.13, 5.61, 22.39], [4.34, 1.86, 24.02], [0.83, 1.89, 24.02], [4.0, 4.91, 24.18], [0.5, 6.35, 24.18], [6.34, 4.03, 24.4], [2.83, 7.22, 24.4], [4.1, 0.58, 24.98], [0.59, 3.17, 24.98], [1.8, 4.28, 25.03], [5.31, 6.97, 25.03], [3.9, 0.98, 26.55], [0.39, 2.77, 26.55], [4.17, 4.72, 26.57], [0.65, 6.54, 26.57], [1.88, 4.71, 27.51], [5.38, 6.56, 27.53], [5.12, 2.82, 27.68], [1.6, 0.92, 27.71], [2.86, 2.82, 28.49], [6.38, 0.94, 28.48], [3.08, 6.4, 28.78], [6.64, 4.87, 28.78], [5.21, 3.2, 30.09], [1.69, 0.56, 30.17], [2.97, 7.03, 30.31], [6.48, 4.23, 30.28], [0.72, 3.24, 30.59], [4.22, 0.54, 30.5], [2.99, 2.76, 30.87], [6.46, 1.03, 30.94], [2.79, 5.87, 31.42], [6.21, 5.35, 31.41], [0.89, 5.23, 50.87], [0.9, 1.56, 50.77], [6.11, 1.51, 49.87], [2.65, 1.51, 49.81], [6.34, 7.16, 49.08], [6.14, 3.35, 48.89], [4.4, 1.45, 48.29], [1.09, 1.59, 48.06], [0.87, 7.07, 47.4], [0.83, 3.42, 47.16], [6.21, 0.21, 46.48], [2.49, 7.29, 46.13], [0.73, 5.42, 45.77], [0.98, 2.15, 45.35], [6.06, 1.55, 44.76], [2.64, 1.41, 44.45], [6.67, 7.26, 43.92], [6.22, 3.25, 43.43], [4.46, 1.38, 43.2], [1.41, 1.63, 42.71], [0.89, 7.03, 42.17], [0.8, 3.42, 41.86], [6.24, 0.28, 41.27], [2.47, 7.27, 40.79], [0.72, 5.4, 40.59], [0.98, 2.15, 40.11], [6.06, 1.55, 39.52], [2.64, 1.41, 39.21], [6.67, 7.26, 38.67], [6.21, 3.27, 38.23], [4.47, 1.35, 37.9], [1.3, 1.61, 37.54], [0.89, 7.15, 36.94], [0.76, 3.39, 36.67], [6.2, 7.46, 35.93], [2.46, 7.01, 35.59], [0.83, 5.34, 34.17], [0.88, 1.96, 35.02], [6.08, 1.5, 34.33], [2.68, 2.19, 34.24], [6.27, 0.05, 33.05], [5.85, 2.98, 32.97], [4.39, 1.48, 50.87], [4.41, 5.31, 50.77], [2.6, 5.26, 49.87], [6.16, 5.26, 49.81], [2.83, 3.41, 49.08], [2.63, 7.1, 48.89], [0.89, 5.2, 48.29], [4.6, 5.34, 48.06], [4.38, 3.31, 47.4], [4.33, 7.17, 47.16], [2.7, 3.96, 46.48], [6.0, 3.54, 46.13], [4.24, 1.67, 45.77], [4.48, 5.9, 45.35], [2.55, 5.3, 44.76], [6.15, 5.16, 44.45], [3.17, 3.51, 43.92], [2.71, 7.0, 43.43], [0.96, 5.13, 43.2], [4.92, 5.39, 42.71], [4.39, 3.28, 42.17], [4.3, 7.17, 41.86], [2.73, 4.03, 41.27], [5.98, 3.52, 40.79], [4.22, 1.65, 40.59], [4.48, 5.9, 40.11], [2.55, 5.3, 39.52], [6.15, 5.16, 39.21], [3.17, 3.51, 38.67], [2.71, 7.03, 38.22], [0.93, 5.17, 37.78], [4.8, 5.35, 37.44], [4.41, 3.3, 36.93], [4.25, 7.1, 36.58], [2.67, 3.66, 35.94], [6.04, 3.61, 35.62], [4.28, 1.62, 35.36], [4.44, 5.81, 34.38], [2.62, 6.03, 33.51], [6.06, 5.02, 33.45], [2.86, 3.74, 33.05], [2.65, 0.62, 33.02]], "relaxed_positions_A": [[3.19, 2.06, 6.77], [6.69, 1.68, 6.78], [3.08, 4.42, 6.75], [6.58, 6.83, 6.74], [5.38, 4.18, 6.73], [1.88, 7.06, 6.73], [3.0, 0.57, 7.36], [6.5, 3.17, 7.36], [0.81, 4.18, 7.39], [4.32, 7.07, 7.39], [2.75, 0.82, 9.0], [6.26, 2.93, 9.01], [3.13, 4.63, 9.0], [6.64, 6.61, 9.0], [0.79, 4.69, 9.88], [4.3, 6.56, 9.88], [4.02, 2.74, 10.13], [0.52, 1.01, 10.12], [1.76, 2.82, 11.01], [5.26, 0.93, 11.01], [2.02, 6.49, 11.08], [5.53, 4.76, 11.08], [4.12, 3.22, 12.59], [0.61, 0.53, 12.59], [1.83, 6.92, 12.64], [5.33, 4.34, 12.64], [6.6, 3.47, 13.22], [3.09, 0.28, 13.22], [1.92, 2.6, 13.44], [5.43, 1.15, 13.44], [1.59, 5.65, 13.6], [5.09, 5.61, 13.6], [0.29, 1.86, 15.23], [3.79, 1.89, 15.23], [6.96, 4.91, 15.39], [3.46, 6.35, 15.39], [2.29, 4.03, 15.6], [5.79, 7.22, 15.6], [0.05, 0.58, 16.18], [3.55, 3.17, 16.18], [4.77, 4.28, 16.23], [1.26, 6.97, 16.23], [6.86, 0.99, 17.76], [3.36, 2.76, 17.76], [0.12, 4.7, 17.81], [3.62, 6.55, 17.81], [4.86, 4.69, 18.71], [1.36, 6.57, 18.71], [1.06, 2.82, 18.91], [4.57, 0.94, 18.91], [5.81, 2.8, 19.8], [2.3, 0.95, 19.8], [6.07, 6.51, 19.86], [2.57, 4.74, 19.86], [1.16, 3.22, 21.38], [4.66, 0.53, 21.38], [5.88, 6.92, 21.44], [2.37, 4.34, 21.44], [3.64, 3.47, 22.01], [0.13, 0.28, 22.01], [5.97, 2.6, 22.23], [2.47, 1.15, 22.23], [5.64, 5.65, 22.39], [2.13, 5.61, 22.39], [4.34, 1.86, 24.02], [0.83, 1.89, 24.02], [4.0, 4.91, 24.18], [0.5, 6.35, 24.18], [6.34, 4.03, 24.4], [2.83, 7.22, 24.4], [4.1, 0.58, 24.98], [0.59, 3.17, 24.98], [1.8, 4.28, 25.03], [5.31, 6.97, 25.03], [3.9, 0.98, 26.56], [0.4, 2.77, 26.56], [4.17, 4.71, 26.6], [0.65, 6.55, 26.6], [1.88, 4.7, 27.5], [5.38, 6.56, 27.51], [5.13, 2.82, 27.68], [1.61, 0.92, 27.71], [2.86, 2.83, 28.52], [6.38, 0.93, 28.51], [3.09, 6.39, 28.8], [6.65, 4.86, 28.79], [5.22, 3.2, 30.12], [1.7, 0.56, 30.2], [2.98, 7.03, 30.32], [6.49, 4.23, 30.3], [0.72, 3.24, 30.64], [4.23, 0.53, 30.56], [3.0, 2.75, 30.88], [6.47, 1.03, 30.93], [2.79, 5.88, 31.46], [6.22, 5.36, 31.43], [0.87, 5.22, 50.9], [0.89, 1.55, 50.79], [6.09, 1.5, 49.89], [2.64, 1.5, 49.83], [6.32, 7.15, 49.1], [6.12, 3.34, 48.91], [4.39, 1.44, 48.31], [1.08, 1.59, 48.08], [0.86, 7.06, 47.42], [0.81, 3.42, 47.18], [6.19, 0.2, 46.5], [2.48, 7.29, 46.15], [0.72, 5.42, 45.79], [0.96, 2.15, 45.37], [6.04, 1.54, 44.78], [2.63, 1.4, 44.48], [6.66, 7.26, 43.94], [6.2, 3.25, 43.45], [4.45, 1.37, 43.22], [1.4, 1.63, 42.73], [0.87, 7.03, 42.19], [0.78, 3.41, 41.88], [6.22, 0.27, 41.29], [2.46, 7.27, 40.81], [0.7, 5.39, 40.61], [0.96, 2.15, 40.13], [6.04, 1.54, 39.54], [2.63, 1.4, 39.23], [6.66, 7.26, 38.69], [6.21, 3.26, 38.27], [4.46, 1.34, 37.94], [1.29, 1.6, 37.57], [0.89, 7.14, 36.95], [0.77, 3.39, 36.69], [6.2, 7.46, 35.96], [2.45, 7.01, 35.63], [0.82, 5.34, 34.22], [0.88, 1.98, 35.04], [6.08, 1.5, 34.34], [2.68, 2.21, 34.26], [6.28, 0.05, 33.09], [5.84, 3.0, 33.02], [4.38, 1.47, 50.9], [4.39, 5.3, 50.79], [2.59, 5.25, 49.89], [6.15, 5.25, 49.83], [2.82, 3.4, 49.1], [2.62, 7.09, 48.91], [0.88, 5.2, 48.31], [4.59, 5.34, 48.08], [4.36, 3.31, 47.42], [4.32, 7.17, 47.18], [2.69, 3.95, 46.5], [5.98, 3.54, 46.15], [4.22, 1.67, 45.79], [4.47, 5.9, 45.37], [2.54, 5.29, 44.78], [6.13, 5.15, 44.48], [3.15, 3.51, 43.94], [2.7, 7.0, 43.45], [0.94, 5.12, 43.22], [4.9, 5.38, 42.73], [4.38, 3.28, 42.19], [4.29, 7.16, 41.88], [2.72, 4.02, 41.29], [5.96, 3.52, 40.81], [4.21, 1.64, 40.61], [4.47, 5.9, 40.13], [2.54, 5.29, 39.54], [6.13, 5.15, 39.23], [3.15, 3.51, 38.69], [2.69, 7.02, 38.25], [0.92, 5.17, 37.82], [4.79, 5.35, 37.48], [4.41, 3.28, 36.94], [4.25, 7.09, 36.58], [2.67, 3.67, 35.97], [6.03, 3.62, 35.68], [4.28, 1.61, 35.39], [4.43, 5.85, 34.42], [2.6, 6.03, 33.53], [6.05, 5.07, 33.46], [2.88, 3.77, 33.1], [2.63, 0.63, 33.07]], "largest_force_eV_per_A": 0.061}, "notes_on_the_results": {"warnings": ["ZrO₂'s bare levels, and so the dipole, are those of its partly filled plane, and may be far from a real surface's. So may the line-up, where the crystals hardly bond."]}, "run_times": ["structure search with the learned potential PET-MAD and D3 (180 atoms): 406 s on 16 vCPUs (AMD EPYC).", "r²SCAN+rVV10 potentials and edges of a bulk crystal in our DFT code, 2 runs (12 to 32 atoms): 8 to 19 s each on 16 vCPUs (Intel Xeon).", "HSE06 band edges of a bulk crystal in our DFT code (32 atoms): 12 s on 60 vCPUs (AMD EPYC).", "HSE06 band edges of a bulk crystal in our DFT code (12 atoms): 8 s on 16 vCPUs (AMD EPYC).", "r²SCAN+rVV10 relaxation of a slab in our DFT code, 3 runs (84 to 180 atoms): 54 to 968 s each on 16 vCPUs (Intel Xeon).", "r²SCAN+rVV10 single point of a slab in our DFT code, 3 runs (84 to 180 atoms): 62 to 324 s each on 16 vCPUs (Intel Xeon)."]}